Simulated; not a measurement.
{"formula": "Na2In2S3", "space_group": "C2/m", "property": "effective masses", "method": {"name": "r²SCAN without spin–orbit coupling or phonons, as the bare bands' conductivity masses, averaged over each edge's carriers at 300 K", "program": "The DFT code and BoltzTraP2 26.3.1", "known_error": "In our tests against HSE06 with spin–orbit coupling, r²SCAN's mean masses were 8% off for the electrons of 12 semiconductors and 13% off for the holes of nine, which were mostly too light."}, "notes": ["A carrier's mass is the harmonic mean over directions.", "The distance to the next band is the least at one k-point, among the states within 0.1 eV of the edge.", "Coordinates of k are in the reciprocal axes of the conventional cell.", "The remaining notes are on the crystal's structure and ground state.", "The gap in r²SCAN is typically 20 to 30% too narrow, by our tests."], "structure": {"cell": {"a": 6.873, "b": 11.878, "c": 8.761, "beta": 104.66}, "sites": [["Na", "2a", 0, 0, 0], ["Na", "2d", 0, 0.5, 0.5], ["Na", "4g", 0, 0.3397, 0], ["In", "8j", 0.0545, 0.1683, 0.6618], ["S", "4i", 0.2625, 0, 0.7792], ["S", "8j", 0.2357, 0.1669, 0.212]], "relaxed_in": "r²SCAN", "starting_structure": "a guess, made by putting other elements into another crystal's structure, and relaxing or resizing it with learned potentials"}, "values": {"electron_mass_mₑ": 0.3, "electron_masses_by_direction_mₑ": {"along b": 0.27, "at 2° from the normal to the bc plane": 0.28, "at 2° from c": 0.38}, "electron_density_of_states_mass_mₑ": 0.29, "effective_density_of_conduction_states_at_300_K_per_cm3": 4e+18, "conduction_bottom_at": "zone-boundary point k = (0, 0, 0.5)", "distance_to_the_next_conduction_band_eV": 1.27, "hole_mass_mₑ": 0.78, "hole_masses_by_direction_mₑ": {"at 4° from the normal to the ab plane": 0.31, "along b": 3.2, "at 4° from a": 3.3}, "hole_density_of_states_mass_mₑ": 1.6, "effective_density_of_valence_states_at_300_K_per_cm3": 4.9e+19, "valence_top_at": "zone-boundary point k = (0, 0, 0.5)", "distance_to_the_next_valence_band_eV": 0.72}, "ground_state": {"method": "r²SCAN", "program": "dft", "energy_above_hull_meV_per_atom": 0, "magnetic_order": "none"}, "run_times": {"this_property": ["r²SCAN single point with band energies, 5 runs (14 atoms, 30 k-points): from 6 s (bands at 55 k-points) to 59 s (bands at 320 k-points) on 16 vCPUs (Intel Xeon), summing to 2.8 min.", "BoltzTraP2, band interpolation and Boltzmann transport (14 atoms, 2 bands, 534 irreducible k-points): 5 s on 4 vCPUs (AMD EPYC).", "Together these used 44 vCPU-minutes."]}}